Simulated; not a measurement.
{"material": "C2/m Ga₂O₃(100) on Pnma NdBO₃(011)", "family": "junctions of semiconductors and insulators", "design": {"substrate": "NdBO3", "film": "Ga2O3", "fit": 1}, "method": "One abrupt interface between two stoichiometric slabs in vacuum, at 0 K, with the film strained to the substrate. Indices are on the axes of each space group's standard setting. Each crystal was relaxed beforehand in r²SCAN+rVV10 in VASP. The learned potential PET-MAD ranked its faces and endings, and with D3 chose the arrangement, and but for magnetic metals and some other magnets set the film's thinning and inner displacements and each slab's far face, which DFT holds as they are. r²SCAN+rVV10 in our DFT code (PAW, 480 eV, dipole correction) relaxed up to 6 Å on each side of the interface, and the same atoms of each slab alone, for up to three pairs of endings. The values are those of the pair with the highest work of separation less the cost of its two cuts, which is the potential's less what the bare slabs gain in DFT. Band edges are those of the unstrained bulk crystals in HSE06, plus any spin–orbit shift from r²SCAN in VASP, lined up by the atoms' potentials in each slab's middle, and followed to the interface along any field there.", "check_against_measurements": {"summary": "The valence offsets were compared with published measurements on 103 pairs, whatever face was measured, and the conduction offsets on 40, many of them derived from measured gaps. They were 0.91 and 0.93 eV off (root mean square). Half of the valence offsets were within 0.38 eV, but 19 missed by over 1 eV, and the worst by 3.9 eV. Sorted afterwards, those with a face that is said to be made neutral by a partly filled plane, or with a warning of a field, did no better than predicting no change, and those with a gap of over 6 eV were about 1.2 eV off. The work and the dipole are unchecked. About a fifth of the library was added after this comparison: most of its magnets, ordered alloys and semimetals, every crystal of over 24 atoms, and those with Pr, Nd or a noble gas.", "properties": {"valence offset": {"bar": "missed, with a mean error in a change of 0.92 eV, against a bar of 0.35 and 1.76 for predicting no change", "least_change_taken_as_resolved": "0.95 eV"}, "conduction offset": {"bar": "missed, with a mean error in a change of 0.70 eV, against a bar of 0.35 and 1.42 for predicting no change", "least_change_taken_as_resolved": "0.95 eV"}}}, "known_limit": "Our DFT code often warns that a k-mesh, which is shifted off Γ, lacks the crystal's symmetry. For 107 bulk crystals with that warning, the HSE06 gaps were within 0.1 eV of VASP's. Its effect on the slabs is untested.", "warnings": ["The 4f electrons of Nd are held in the core, as for a trivalent atom, by pslibrary's PAW files with an added f projector that was set by agreement with VASP.", "In real NdBO₃, 4f levels can lie inside this gap, which may then be narrower by half an eV or more, and neither code has them.", "Nothing tests how far the two crystals would react in time, or whether this interface could be grown. Other faces, endings or oxygen contents can give very different values."], "substrate": {"formula": "NdBO3", "space_group": "Pnma", "lattice_lengths_A": [5.695, 5.04, 8.076], "face": "(011)", "cells_in_the_ending": 1, "outer_planes_before_relaxing": "Nd₂O₂, O₄ at 0.7 Å, B₄ at 1.4 Å, O₄ at 2.2 Å", "on_the_relaxed_bare_face": "each element's outermost atom lies at a depth of 0.0 Å for O, 0.2 Å for Nd and 1.3 Å for B", "hse06_gap_eV": 6.42, "r2scan_rvv10_gap_without_spin_orbit_coupling_eV": 5.26, "spin_orbit_coupling_included": true, "bare_ionisation_energy_eV": 5.77, "bare_electron_affinity_eV": -0.65}, "film": {"formula": "Ga2O3", "space_group": "C2/m", "lattice_lengths_A": [12.235, 3.04, 5.807], "face": "(100)", "cells_in_the_ending": 1, "outer_planes_before_relaxing": "GaO₂, Ga at 1.0 Å, O₂ at 2.1 Å", "on_the_relaxed_bare_face": "each element's outermost atom lies at a depth of 0.0 Å for O and 0.2 Å for Ga", "note": "The lattice lengths are the unstrained crystal's, and the bare levels the strained film's.", "hse06_gap_eV": 4.17, "r2scan_rvv10_gap_without_spin_orbit_coupling_eV": 2.97, "spin_orbit_coupling_included": true, "bare_ionisation_energy_eV": 8.04, "bare_electron_affinity_eV": 3.88}, "fit": "3 cells of Ga₂O₃(100) on 1 of NdBO₃(011), with [001] along [100], in 54.2 Å² and 220 atoms; the film is strained by +4.4% and −1.9% in the plane and −1.2% along its normal", "values": {"valence_offset_eV": -0.94, "conduction_offset_eV": -3.2, "work_of_separation_J_per_m2": 0.96, "shortest_distance_across_A": 1.92, "interface_dipole_eV": 1.33, "alignment": "staggered (type II), with the lower conduction edge in Ga₂O₃ and the higher valence edge in NdBO₃"}, "standard_errors": {}, "definitions": {"valence_offset_eV": "The film's valence edge less the substrate's.", "conduction_offset_eV": "The film's conduction edge less the substrate's.", "work_of_separation_J_per_m2": "The energy to part the interface into two relaxed slabs, with the film still strained.", "shortest_distance_across_A": "The shortest distance between an atom of the substrate and one of the film.", "interface_dipole_eV": "How far joining raises the film's levels against the substrate's, from where a common vacuum level puts them."}, "search": ["the learned potential PET-MAD, with D3's dispersion, relaxed 32 placings, and has a work of separation of 0.96 J/m² for this one", "NdBO₃ ends, before relaxing and in one cell of its face, in Nd₂O₂, O₄ at 0.7 Å, B₄ at 1.4 Å, O₄ at 2.2 Å", "Ga₂O₃ ends, before relaxing and in one cell of its face, in GaO₂, Ga at 1.0 Å, O₂ at 2.1 Å", "the potential has no spin, and was given La in place of Nd"], "other_endings": [], "bonding": "shortest distance across 1.92 Å (Ga–O, the film's atom first); contacts within 1.17 times their covalent radii and 0.7 Å of both atoms' shortest: Ga–O 1.8 per nm² at 1.92 Å, O–Nd 7.4 per nm² at 2.52–2.84 Å, Ga–Nd 1.8 per nm² at 3.45 Å", "structure": {"cell_A": [[5.695, 0.0, 0.0], [0.0, 9.519, 0.0], [0.0, 0.0, 57.6]], "symbols": "Nd Nd O O O O O O B B B B O O O O O O Nd Nd Nd Nd O O O O O O B B B B O O O O O O Nd Nd Nd Nd O O O O O O B B B B O O O O O O Nd Nd Nd Nd O O O O O O B B B B O O O O O O Nd Nd Nd Nd O O O O O O B B B B O O O O O O Nd Nd O O Ga Ga O O Ga Ga O O O O Ga Ga O O Ga Ga O O O O Ga Ga O O Ga Ga O O O O Ga Ga O O Ga Ga O O O O Ga Ga O O Ga Ga O O O O Ga Ga O O Ga Ga O O O O Ga Ga O O Ga Ga O O O O Ga Ga O O Ga Ga O O O O Ga Ga O O Ga Ga O O O O Ga Ga O O Ga Ga O O O O Ga Ga O O Ga Ga O O O O Ga Ga O O Ga Ga O O", "substrate_atoms": 100, "positions_from_the_learned_potential_A": [[1.45, 2.32, 7.01], [1.4, 7.08, 7.01], [0.69, 4.68, 6.88], [2.15, 9.43, 6.88], [3.36, 5.96, 7.58], [5.19, 1.2, 7.58], [3.36, 3.52, 7.62], [5.18, 8.28, 7.62], [3.35, 4.75, 8.2], [5.19, 9.51, 8.2], [2.3, 9.44, 8.23], [0.54, 4.68, 8.23], [2.3, 1.11, 8.93], [0.54, 5.87, 8.93], [2.25, 8.27, 8.96], [0.59, 3.51, 8.96], [5.14, 0.01, 9.61], [3.4, 4.77, 9.61], [4.26, 2.39, 9.73], [4.29, 7.15, 9.73], [1.49, 4.86, 11.17], [1.36, 0.1, 11.17], [0.52, 7.2, 11.34], [2.33, 2.44, 11.34], [3.42, 8.56, 11.89], [5.12, 3.8, 11.89], [3.35, 6.19, 11.97], [5.19, 1.43, 11.97], [3.33, 7.41, 12.61], [5.22, 2.65, 12.61], [2.37, 2.47, 12.72], [0.48, 7.23, 12.72], [2.34, 3.69, 13.35], [0.5, 8.45, 13.35], [2.27, 1.32, 13.44], [0.58, 6.08, 13.44], [5.19, 2.68, 13.98], [3.35, 7.44, 13.98], [4.23, 5.03, 14.1], [4.32, 0.27, 14.1], [1.47, 7.52, 15.51], [1.38, 2.76, 15.51], [0.5, 0.35, 15.62], [2.34, 5.11, 15.62], [3.42, 1.71, 16.16], [5.12, 6.47, 16.16], [3.35, 8.86, 16.25], [5.19, 4.1, 16.25], [3.33, 0.55, 16.89], [5.22, 5.31, 16.89], [2.37, 5.14, 16.99], [0.48, 0.38, 16.99], [2.34, 6.36, 17.63], [0.5, 1.6, 17.63], [2.27, 3.99, 17.71], [0.58, 8.75, 17.71], [5.19, 5.35, 18.26], [3.35, 0.59, 18.26], [4.23, 7.69, 18.37], [4.32, 2.93, 18.37], [1.47, 0.67, 19.78], [1.38, 5.43, 19.78], [0.5, 3.02, 19.89], [2.34, 7.78, 19.89], [3.42, 4.38, 20.44], [5.12, 9.14, 20.44], [3.35, 2.01, 20.53], [5.19, 6.76, 20.53], [3.33, 3.22, 21.16], [5.22, 7.98, 21.16], [2.37, 7.81, 21.27], [0.48, 3.05, 21.27], [2.34, 9.03, 21.9], [0.5, 4.27, 21.9], [2.28, 6.65, 21.99], [0.57, 1.9, 21.98], [5.2, 8.0, 22.53], [3.37, 3.26, 22.53], [4.21, 0.83, 22.72], [4.34, 5.61, 22.76], [1.45, 3.29, 24.11], [1.37, 8.08, 24.24], [0.42, 5.46, 24.79], [2.29, 0.94, 24.23], [3.49, 7.04, 24.77], [5.04, 2.32, 24.79], [3.27, 4.68, 24.84], [5.17, 9.47, 24.89], [3.44, 5.88, 25.51], [5.08, 1.16, 25.54], [2.28, 0.96, 25.64], [0.57, 5.82, 26.14], [2.15, 2.19, 26.22], [0.6, 7.16, 26.4], [2.29, 9.27, 26.24], [0.72, 4.83, 27.11], [4.85, 1.19, 26.87], [3.68, 5.88, 26.84], [4.05, 3.46, 26.92], [4.27, 8.27, 27.0], [0.84, 4.92, 50.72], [4.09, 4.92, 50.71], [5.31, 3.34, 50.47], [2.46, 4.92, 49.83], [2.45, 3.34, 48.83], [5.34, 3.34, 48.59], [5.3, 4.92, 47.65], [2.57, 6.51, 46.88], [3.71, 4.92, 46.79], [1.18, 4.93, 46.7], [2.34, 3.33, 44.91], [5.47, 6.54, 44.79], [0.93, 4.95, 44.75], [3.89, 3.34, 43.88], [3.86, 4.93, 42.91], [1.1, 4.94, 42.83], [1.06, 3.35, 41.86], [4.02, 4.91, 40.99], [5.17, 3.33, 40.95], [2.61, 3.36, 40.84], [3.77, 4.91, 39.03], [1.21, 4.95, 38.92], [2.36, 3.36, 38.88], [5.32, 4.93, 38.01], [5.29, 3.34, 37.04], [2.52, 3.35, 36.96], [2.49, 4.94, 35.99], [5.45, 6.5, 35.12], [0.9, 4.91, 35.08], [4.04, 4.95, 34.96], [5.2, 3.37, 33.13], [2.63, 6.49, 33.03], [3.8, 4.94, 33.02], [1.04, 3.4, 32.1], [1.02, 4.95, 31.03], [3.93, 4.93, 31.05], [3.89, 3.32, 30.17], [1.02, 5.05, 29.01], [2.38, 3.3, 29.05], [5.44, 3.23, 29.09], [0.84, 8.1, 50.72], [4.09, 8.1, 50.71], [5.31, 6.51, 50.47], [2.46, 8.1, 49.83], [2.45, 6.51, 48.83], [5.34, 6.51, 48.59], [5.3, 8.1, 47.65], [2.57, 0.16, 46.88], [3.71, 8.1, 46.79], [1.18, 8.1, 46.7], [2.34, 6.5, 44.91], [5.47, 0.19, 44.79], [0.93, 8.12, 44.75], [3.89, 6.51, 43.88], [3.86, 8.1, 42.91], [1.1, 8.11, 42.83], [1.06, 6.52, 41.86], [4.02, 8.08, 40.99], [5.17, 6.5, 40.95], [2.61, 6.54, 40.84], [3.77, 8.09, 39.03], [1.21, 8.12, 38.92], [2.36, 6.54, 38.88], [5.32, 8.1, 38.01], [5.29, 6.51, 37.04], [2.52, 6.52, 36.96], [2.49, 8.11, 35.99], [5.45, 0.15, 35.12], [0.9, 8.09, 35.08], [4.04, 8.12, 34.96], [5.19, 6.49, 33.15], [2.64, 0.19, 33.09], [3.77, 8.1, 33.03], [1.04, 6.47, 32.14], [1.03, 8.12, 31.3], [3.91, 8.11, 31.12], [3.88, 6.53, 30.13], [1.09, 8.13, 29.44], [2.29, 6.63, 29.15], [5.43, 6.68, 29.12], [0.84, 1.75, 50.72], [4.09, 1.75, 50.71], [5.31, 0.17, 50.47], [2.46, 1.75, 49.83], [2.45, 0.16, 48.83], [5.34, 0.16, 48.59], [5.3, 1.75, 47.65], [2.57, 3.34, 46.88], [3.71, 1.75, 46.79], [1.18, 1.75, 46.7], [2.34, 0.15, 44.91], [5.47, 3.36, 44.79], [0.93, 1.78, 44.75], [3.89, 0.17, 43.88], [3.86, 1.75, 42.91], [1.1, 1.76, 42.83], [1.06, 0.18, 41.86], [4.02, 1.74, 40.99], [5.17, 0.15, 40.95], [2.61, 0.19, 40.84], [3.77, 1.74, 39.03], [1.21, 1.78, 38.92], [2.36, 0.19, 38.88], [5.32, 1.75, 38.01], [5.29, 0.17, 37.04], [2.52, 0.18, 36.96], [2.49, 1.76, 35.99], [5.45, 3.32, 35.12], [0.9, 1.74, 35.08], [4.04, 1.78, 34.96], [5.17, 0.19, 33.17], [2.64, 3.37, 32.99], [3.78, 1.77, 33.04], [1.05, 0.21, 32.23], [1.05, 1.77, 31.2], [3.94, 1.75, 31.12], [3.92, 0.18, 30.17], [1.08, 1.74, 29.31], [2.35, 0.17, 29.17], [5.51, 0.09, 29.17]], "relaxed_positions_A": [[1.45, 2.32, 7.01], [1.4, 7.08, 7.01], [0.69, 4.68, 6.88], [2.15, 9.43, 6.88], [3.36, 5.96, 7.58], [5.19, 1.2, 7.58], [3.36, 3.52, 7.62], [5.18, 8.28, 7.62], [3.35, 4.75, 8.2], [5.19, 9.51, 8.2], [2.3, 9.44, 8.23], [0.54, 4.68, 8.23], [2.3, 1.11, 8.93], [0.54, 5.87, 8.93], [2.25, 8.27, 8.96], [0.59, 3.51, 8.96], [5.14, 0.01, 9.61], [3.4, 4.77, 9.61], [4.26, 2.39, 9.73], [4.29, 7.15, 9.73], [1.49, 4.86, 11.17], [1.36, 0.1, 11.17], [0.52, 7.2, 11.34], [2.33, 2.44, 11.34], [3.42, 8.56, 11.89], [5.12, 3.8, 11.89], [3.35, 6.19, 11.97], [5.19, 1.43, 11.97], [3.33, 7.41, 12.61], [5.22, 2.65, 12.61], [2.37, 2.47, 12.72], [0.48, 7.23, 12.72], [2.34, 3.69, 13.35], [0.5, 8.45, 13.35], [2.27, 1.32, 13.44], [0.58, 6.08, 13.44], [5.19, 2.68, 13.98], [3.35, 7.44, 13.98], [4.23, 5.03, 14.1], [4.32, 0.27, 14.1], [1.47, 7.52, 15.51], [1.38, 2.76, 15.51], [0.5, 0.35, 15.62], [2.34, 5.11, 15.62], [3.42, 1.71, 16.16], [5.12, 6.47, 16.16], [3.35, 8.86, 16.25], [5.19, 4.1, 16.25], [3.33, 0.55, 16.89], [5.22, 5.31, 16.89], [2.37, 5.14, 16.99], [0.48, 0.38, 16.99], [2.34, 6.36, 17.63], [0.5, 1.6, 17.63], [2.27, 3.99, 17.71], [0.58, 8.75, 17.71], [5.19, 5.35, 18.26], [3.35, 0.59, 18.26], [4.23, 7.69, 18.37], [4.32, 2.93, 18.37], [1.47, 0.67, 19.78], [1.38, 5.43, 19.78], [0.5, 3.02, 19.89], [2.34, 7.78, 19.89], [3.42, 4.38, 20.44], [5.12, 9.14, 20.44], [3.35, 2.01, 20.53], [5.19, 6.76, 20.53], [3.33, 3.22, 21.16], [5.22, 7.98, 21.16], [2.37, 7.81, 21.27], [0.48, 3.05, 21.27], [2.34, 9.03, 21.9], [0.5, 4.27, 21.9], [2.28, 6.65, 22.0], [0.58, 1.9, 21.98], [5.21, 8.0, 22.54], [3.38, 3.25, 22.53], [4.22, 0.84, 22.63], [4.33, 5.6, 22.7], [1.46, 3.27, 24.0], [1.42, 8.14, 24.1], [0.31, 5.37, 24.58], [2.33, 0.94, 24.14], [3.47, 7.06, 24.7], [5.07, 2.35, 24.71], [3.18, 4.71, 24.75], [5.21, 9.5, 24.77], [3.38, 5.89, 25.44], [5.12, 1.18, 25.44], [2.3, 0.97, 25.54], [0.51, 5.79, 25.9], [2.17, 2.2, 26.11], [0.59, 7.13, 26.13], [2.31, 9.27, 26.14], [0.65, 4.82, 26.89], [4.89, 1.2, 26.77], [3.66, 5.88, 26.76], [4.07, 3.46, 26.7], [4.32, 8.26, 26.75], [0.77, 4.96, 50.49], [4.02, 4.96, 50.48], [5.24, 3.37, 50.24], [2.39, 4.96, 49.6], [2.38, 3.37, 48.59], [5.27, 3.37, 48.36], [5.24, 4.96, 47.41], [2.5, 6.55, 46.65], [3.64, 4.96, 46.56], [1.11, 4.96, 46.46], [2.27, 3.36, 44.67], [5.4, 6.57, 44.56], [0.86, 4.99, 44.52], [3.82, 3.38, 43.65], [3.79, 4.96, 42.67], [1.03, 4.97, 42.6], [0.99, 3.38, 41.62], [3.95, 4.95, 40.75], [5.1, 3.36, 40.72], [2.54, 3.4, 40.6], [3.7, 4.95, 38.8], [1.14, 4.98, 38.69], [2.29, 3.4, 38.65], [5.25, 4.96, 37.78], [5.22, 3.38, 36.8], [2.46, 3.39, 36.73], [2.42, 4.97, 35.75], [5.38, 6.53, 34.88], [0.84, 4.95, 34.85], [3.97, 4.99, 34.73], [5.13, 3.4, 32.91], [2.56, 6.52, 32.82], [3.73, 4.97, 32.78], [0.97, 3.43, 31.85], [0.94, 4.98, 30.81], [3.86, 4.97, 30.83], [3.81, 3.36, 29.94], [1.0, 5.07, 28.76], [2.31, 3.36, 28.82], [5.35, 3.26, 28.86], [0.77, 8.13, 50.49], [4.02, 8.13, 50.48], [5.24, 6.55, 50.24], [2.39, 8.13, 49.6], [2.38, 6.54, 48.59], [5.27, 6.55, 48.36], [5.24, 8.13, 47.41], [2.5, 0.2, 46.65], [3.64, 8.13, 46.56], [1.11, 8.14, 46.46], [2.27, 6.54, 44.67], [5.4, 0.23, 44.56], [0.86, 8.16, 44.52], [3.82, 6.55, 43.65], [3.79, 8.14, 42.67], [1.03, 8.15, 42.6], [0.99, 6.56, 41.62], [3.95, 8.12, 40.75], [5.1, 6.54, 40.72], [2.54, 6.57, 40.6], [3.7, 8.12, 38.8], [1.14, 8.16, 38.69], [2.29, 6.57, 38.65], [5.25, 8.14, 37.78], [5.22, 6.55, 36.8], [2.46, 6.56, 36.73], [2.42, 8.14, 35.75], [5.38, 0.19, 34.88], [0.84, 8.12, 34.85], [3.97, 8.16, 34.73], [5.12, 6.52, 32.93], [2.57, 0.23, 32.86], [3.69, 8.13, 32.8], [0.98, 6.5, 31.91], [0.97, 8.15, 31.09], [3.83, 8.14, 30.9], [3.83, 6.57, 29.88], [1.03, 8.16, 29.23], [2.22, 6.66, 28.97], [5.37, 6.75, 28.88], [0.77, 1.79, 50.49], [4.02, 1.79, 50.48], [5.24, 0.2, 50.24], [2.39, 1.79, 49.6], [2.38, 0.2, 48.59], [5.27, 0.2, 48.36], [5.24, 1.79, 47.41], [2.5, 3.37, 46.65], [3.64, 1.79, 46.56], [1.11, 1.79, 46.46], [2.27, 0.19, 44.67], [5.4, 3.4, 44.56], [0.86, 1.81, 44.52], [3.82, 0.2, 43.65], [3.79, 1.79, 42.67], [1.03, 1.8, 42.6], [0.99, 0.21, 41.62], [3.95, 1.77, 40.75], [5.1, 0.19, 40.72], [2.54, 0.23, 40.6], [3.7, 1.78, 38.8], [1.14, 1.81, 38.69], [2.29, 0.23, 38.65], [5.25, 1.79, 37.78], [5.22, 0.2, 36.8], [2.46, 0.21, 36.73], [2.42, 1.8, 35.75], [5.38, 3.36, 34.88], [0.84, 1.78, 34.85], [3.97, 1.81, 34.73], [5.11, 0.23, 32.95], [2.56, 3.41, 32.77], [3.71, 1.81, 32.8], [0.98, 0.25, 31.98], [0.97, 1.81, 30.95], [3.86, 1.79, 30.89], [3.84, 0.21, 29.94], [0.98, 1.76, 29.03], [2.25, 0.2, 28.99], [5.44, 0.09, 28.99]], "largest_force_eV_per_A": 0.065}, "run_times": ["structure search with the learned potential PET-MAD and D3 (220 atoms): 571 s on 16 vCPUs (AMD EPYC).", "r²SCAN+rVV10 potentials and edges of a bulk crystal in our DFT code, 2 runs (10 to 20 atoms): 6 to 11 s each on 16 vCPUs (AMD EPYC, Intel Xeon).", "HSE06 band edges of a bulk crystal in our DFT code (20 atoms): 146 s on 16 vCPUs (AMD EPYC).", "HSE06 band edges of a bulk crystal in our DFT code (10 atoms): 10 s on 16 vCPUs (AMD EPYC).", "r²SCAN+rVV10 relaxation of a slab in our DFT code, 3 runs (100 to 220 atoms): 88 to 1,357 s each on 16 vCPUs (AMD EPYC, Intel Xeon).", "r²SCAN+rVV10 single point of a slab in our DFT code, 3 runs (100 to 220 atoms): 28 to 219 s each on 16 vCPUs (AMD EPYC)."]}